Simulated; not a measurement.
{"formula": "SnSb7", "space_group": "Pm", "property": "Bader charges", "method": {"name": "r²SCAN+rVV10, with Bader's analysis of the density", "program": "our DFT code", "known_error": "In our tests on over 100 crystals, our DFT code's and VASP's mean charges of an element differed by 0.01 e in the median, and by about 0.3 e at most, in perchlorates, where our DFT code's match a calculation with all the electrons."}, "notes": ["Sites are numbered by element in the order of the structure's list, and are given only where an element's atoms differ by 0.05 e or more.", "A Bader charge is not an oxidation state: in a salt it's usually smaller, and in an alloy it also counts how the atoms share the space.", "Our own script averages the atoms' charges, and gives any maximum of the density on a bond between two like atoms of a non-metal or metalloid to those atoms.", "Electrons between the atoms, as in an electride, count as an atom's unless the density has a maximum there.", "The values leave out spin–orbit coupling."], "values": {"mean_charges_e": {"Sn": 0.28, "Sb": -0.04}, "charges_of_unlike_sites_e": {"Sb1": 0.05, "Sb2": 0.0, "Sb3": -0.11, "Sb4": 0.02, "Sb5": 0.0, "Sb6": -0.21, "Sb7": -0.03}, "mean_basin_volumes_Å3": {"Sn": 27.6, "Sb": 30.9}}, "structure": {"cell": {"a": 6.232, "b": 4.284, "c": 9.166, "beta": 95.04}, "sites": [["Sn", "1a", 0, 0, 0], ["Sb", "1a", 0.0121, 0, 0.4996], ["Sb", "1a", 0.4788, 0, 0.5311], ["Sb", "1a", 0.4802, 0, 0.0343], ["Sb", "1b", 0.5153, 0.5, 0.7461], ["Sb", "1b", 0.5165, 0.5, 0.2471], ["Sb", "1b", 0.9772, 0.5, 0.7852], ["Sb", "1b", 0.984, 0.5, 0.2808]], "relaxed_in": "r²SCAN+rVV10", "starting_structure": "a guess, made by putting other elements into another crystal's structure, and relaxing or resizing it with learned potentials"}, "ground_state": {"method": "r²SCAN+rVV10", "program": "our DFT code", "energy_above_hull_meV_per_atom": 7, "magnetic_order": "none"}, "run_times": {"this_property": ["Our DFT code, r²SCAN+rVV10 single point with Bader charges (8 atoms, 400 k-points): 19 s on 16 vCPUs (AMD EPYC)."]}}